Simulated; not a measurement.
{"formula": "TlCO3", "space_group": "R-3", "property": "Bader charges", "method": {"name": "r²SCAN, with Bader's analysis of the density", "program": "our DFT code", "known_error": "In our tests on over 100 crystals, our DFT code's and VASP's mean charges of an element differed by 0.01 e in the median, and by about 0.3 e at most, in perchlorates, where our DFT code's match a calculation with all the electrons."}, "notes": ["Sites are numbered by element in the order of the structure's list, and are given only where an element's atoms differ by 0.05 e or more.", "A Bader charge is not an oxidation state: in a salt it's usually smaller, and in an alloy it also counts how the atoms share the space.", "Our own script averages the atoms' charges, and gives any maximum of the density on a bond between two like atoms of a non-metal or metalloid to those atoms.", "The values leave out spin–orbit coupling.", "The remaining notes are on the crystal's structure and ground state.", "The gap in r²SCAN is typically 20 to 30% too narrow, by our tests."], "structure": {"cell": {"a": 5.027, "c": 20.104}, "sites": [["Tl", "3a", 0, 0, 0], ["Tl", "3b", 0, 0, 0.5], ["C", "6c", 0, 0, 0.2288], ["O", "18f", 0.0092, 0.2603, 0.2303]], "relaxed_in": "r²SCAN", "starting_structure": "a guess, made by putting other elements into another crystal's structure, and relaxing or resizing it with learned potentials"}, "values": {"mean_charges_e": {"Tl": 1.32, "C": 2.35, "O": -1.23}, "charges_of_unlike_sites_e": {"Tl1": 0.87, "Tl2": 1.78}, "mean_basin_volumes_Å3": {"Tl": 23.7, "C": 3.4, "O": 15.1}}, "ground_state": {"method": "r²SCAN", "program": "our DFT code", "energy_above_hull_meV_per_atom": 0, "magnetic_order": "none"}, "run_times": {"this_property": ["Our DFT code, r²SCAN single point with Bader charges (10 atoms, 320 k-points): 16 s on 4 vCPUs (Intel Xeon)."]}}